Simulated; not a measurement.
{"formula": "Ca5Pd", "space_group": "Pnma", "property": "plasma frequency and Fermi velocity", "method": {"name": "r²SCAN", "program": "The DFT code and BoltzTraP2 26.3.1", "known_error": "In our tests on 28 metals, its plasma frequencies missed the measured ones by 13% in the median and were mostly too high, most of all in the magnets Fe and FeSn, at 1.7 and 2.6 times the measured."}, "notes": ["BoltzTraP2 interpolated the bands from 6120 irreducible k-points. The sums over the Fermi surface are at 300 K, without spin–orbit coupling. The plasma frequency is Drude's, unscreened. All electrons are taken to have one mean free path λ, which isn't calculated. Correlations that make electrons heavier are left out."], "caution": "The crystal's structure or ground state is in some doubt; see the notes after the results.", "values": {"plasma_frequency_eV": 2.59, "rms_fermi_velocity_1e5_m_per_s": 3.56, "resistivity_times_mean_free_path_1e-16_ohm_m2": 27.7, "lowest_plasma_frequency_eV": 2.39, "highest_plasma_frequency_eV": 2.88, "resistivity_times_mean_free_path_along_best_axis_1e-16_ohm_m2": 23.3, "resistivity_times_mean_free_path_along_worst_axis_1e-16_ohm_m2": 32.1}, "structure": {"cell": {"a": 7.673, "b": 16.352, "c": 6.813}, "sites": [["Ca", "4c", 0.0941, 0.25, 0.1548], ["Ca", "8d", 0.0377, 0.6433, 0.3261], ["Ca", "8d", 0.1886, 0.5601, 0.8465], ["Pd", "4c", 0.2589, 0.25, 0.5423]], "relaxed_in": "r²SCAN", "starting_structure": "a guess, made by putting other elements into another crystal's structure, and relaxing or resizing it with learned potentials"}, "ground_state": {"method": "r²SCAN", "program": "dft", "energy_above_hull_meV_per_atom": 0, "magnetic_order": "none"}, "notes_on_the_results": {"notes": ["The plasma frequency is 2.88 eV along a, 2.47 along c and 2.39 along b, with a root mean square of 2.59. On their own k-mesh, these sums have 0.72 states per eV and atom at the Fermi level.", "The resistivity times λ is 23.3 × 10⁻¹⁶ Ω m² along a, 29.4 along c and 32.1 along b, with a harmonic mean of 27.7.", "The remaining notes are on the crystal's structure and ground state.", "Learned potentials relaxed some other structures of this formula and put them higher, and DFT didn't calculate them, so one may still be lower."]}, "run_times": {"this_property": ["r²SCAN single point with band energies, 22 runs (24 atoms, 60 k-points): from 19 s (bands at 27 k-points) to 3.1 min (bands at 765 k-points) on 16 vCPUs, summing to 38 min.", "BoltzTraP2, band interpolation and Boltzmann transport, 6 runs (24 atoms): from 2 s (15 bands, 27 irreducible k-points) to 34 s (17 bands, 2,262 irreducible k-points) on 4 vCPUs (AMD EPYC), summing to 55 s.", "BoltzTraP2, band interpolation and Boltzmann transport (24 atoms, 16 bands, 6,120 irreducible k-points): 2.0 min on 32 vCPUs (Intel Xeon).", "Together these used 11 vCPU-hours."]}}